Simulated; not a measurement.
{"material": "P-43m Cu₃TaS₄(100) on I4₁/a BaWO₄(001)", "family": "junctions of semiconductors and insulators", "design": {"substrate": "BaWO4", "film": "Cu3TaS4", "fit": 1}, "method": "One abrupt interface between two stoichiometric slabs in vacuum, at 0 K, with the film strained to the substrate. Indices are on the axes of each space group's standard setting. Each crystal was relaxed beforehand in r²SCAN+rVV10 in VASP. The learned potential PET-MAD ranked its faces and endings, and with D3 chose the arrangement, and but for magnetic metals and some other magnets set the film's thinning and inner displacements and each slab's far face, which DFT holds as they are. r²SCAN+rVV10 in our DFT code (PAW, 480 eV, dipole correction) relaxed up to 6 Å on each side of the interface, and the same atoms of each slab alone, for up to three pairs of endings. The values are those of the pair with the highest work of separation less the cost of its two cuts, which is the potential's less what the bare slabs gain in DFT. That pair's bare film is then compared, by its shape, with a table, made once beforehand, of the substrates that this library's calculations relaxed for the same cut of its face. Here the most like of them lies clearly above the lowest in a cell that tiles this one, of those with no more paired anions. So the film is also started from that lowest slab, strained to fit, and relaxed and run in the same way as the search's. It ends 0.25 J/m² lower, so the work of separation, the film's bare levels and the dipole are that film's. The field that carries the film's band edges to the interface in the joined cell is still fitted with the search's own film. Band edges are those of the unstrained bulk crystals in HSE06, plus any spin–orbit shift, lined up by the atoms' potentials in each slab's middle, and followed to the interface along any field there. The spin–orbit shifts of BaWO₄ and Cu₃TaS₄ are from r²SCAN in VASP.", "check_against_measurements": {"summary": "The valence offsets were compared with published measurements on 103 pairs, whatever face was measured, and the conduction offsets on 40, many of them derived from measured gaps. They were 0.91 and 0.93 eV off (root mean square). Half of the valence offsets were within 0.38 eV, but 19 missed by over 1 eV, and the worst by 3.9 eV. Sorted afterwards, those with a face that is said to be made neutral by a partly filled plane, or with a warning of a field, did no better than predicting no change, and those with a gap of over 6 eV were about 1.2 eV off. The work and the dipole are unchecked. About a fifth of the library was added after this comparison: most of its magnets, ordered alloys and semimetals, every crystal of over 24 atoms, and those with Pr, Nd or a noble gas.", "properties": {"valence offset": {"bar": "missed, with a mean error in a change of 0.92 eV, against a bar of 0.35 and 1.76 for predicting no change", "least_change_taken_as_resolved": "0.95 eV"}, "conduction offset": {"bar": "missed, with a mean error in a change of 0.70 eV, against a bar of 0.35 and 1.42 for predicting no change", "least_change_taken_as_resolved": "0.95 eV"}}}, "known_limit": "Our DFT code often warns that a k-mesh, which is shifted off Γ, lacks the crystal's symmetry. For 107 bulk crystals with that warning, the HSE06 gaps were within 0.1 eV of VASP's. Its effect on the slabs is untested.", "warnings": ["Nothing tests how far the two crystals would react in time, or whether this interface could be grown. Other faces, endings or oxygen contents can give very different values."], "caution": "Some of these results are doubtful; see the notes after them.", "substrate": {"formula": "BaWO4", "space_group": "I4_1/a", "lattice_lengths_A": [5.609, 5.609, 12.56], "face": "(001)", "cells_in_the_ending": 1, "outer_planes_before_relaxing": "O₂, BaW at 1.0 Å, O₂ at 2.0 Å", "on_the_relaxed_bare_face": "each element's outermost atom lies at a depth of 0.0 Å for O, 0.9 Å for Ba and 1.0 Å for W", "hse06_gap_eV": 6.22, "r2scan_rvv10_gap_without_spin_orbit_coupling_eV": 5.19, "spin_orbit_coupling_included": true, "bare_ionisation_energy_eV": 8.03, "bare_electron_affinity_eV": 1.81}, "film": {"formula": "Cu3TaS4", "space_group": "P-43m", "lattice_lengths_A": [5.448, 5.448, 5.448], "face": "(100)", "cells_in_the_ending": 2, "outer_planes_before_relaxing": "Cu, S₄ at 1.4 Å, Cu₄Ta₂ at 2.7 Å", "on_the_relaxed_bare_face": "each element's outermost atom lies at a depth of 0.0 Å for S, 1.2 Å for Ta and 1.2 Å for Cu", "note": "The lattice lengths are the unstrained crystal's, and the bare levels the strained film's.", "hse06_gap_eV": 2.85, "r2scan_rvv10_gap_without_spin_orbit_coupling_eV": 2.06, "spin_orbit_coupling_included": true, "bare_ionisation_energy_eV": 6.64, "bare_electron_affinity_eV": 3.79}, "fit": "2 cells of Cu₃TaS₄(100) on 2 of BaWO₄(001), with [011] along [110], in 62.9 Å² and 136 atoms; the film is strained by +2.9% and +2.9% in the plane and −0.9% along its normal", "values": {"valence_offset_eV": null, "conduction_offset_eV": null, "work_of_separation_J_per_m2": 0.48, "shortest_distance_across_A": 2.0, "interface_dipole_eV": null, "alignment": null}, "standard_errors": {}, "definitions": {"valence_offset_eV": "The film's valence edge less the substrate's.", "conduction_offset_eV": "The film's conduction edge less the substrate's.", "work_of_separation_J_per_m2": "The energy to part the interface into two relaxed slabs, with the film still strained.", "shortest_distance_across_A": "The shortest distance between an atom of the substrate and one of the film.", "interface_dipole_eV": "How far joining raises the film's levels against the substrate's, from where a common vacuum level puts them."}, "search": ["the learned potential PET-MAD, with D3's dispersion, relaxed 32 placings, and has a work of separation of 0.79 J/m² for this one, against its own bare slabs", "BaWO₄ ends, before relaxing and in one cell of its face, in O₂, BaW at 1.0 Å, O₂ at 2.0 Å", "Cu₃TaS₄(100) is made neutral by a partly filled outer plane, and ends, before relaxing and in 2 cells of its face, in Cu, S₄ at 1.4 Å, Cu₄Ta₂ at 2.7 Å"], "other_endings": [], "bonding": "shortest distance across 2.00 Å (Cu–O, the film's atom first); contacts within 1.17 times their covalent radii and 0.7 Å of both atoms' shortest: Cu–O 3.2 per nm² at 2.00 Å, S–Ba 3.2 per nm² at 3.59–3.60 Å", "structure": {"cell_A": [[5.609, 5.609, 0.0], [-5.609, 5.609, 0.0], [0.0, 0.0, 53.76]], "symbols": "O O Ba W O O O O Ba W O O O O Ba W O O O O Ba W O O O O Ba W O O O O Ba W O O O O Ba W O O O O Ba W O O O O Ba W O O O O Ba W O O O O Ba W O O O O Ba W O O Cu S S S S Cu Cu Ta Cu Cu Ta S S S S Cu Cu S S S S Cu Cu Ta Cu Cu Ta S S S S Cu Cu S S S S Cu Cu Ta Cu Cu Ta S S S S Cu Cu S S S S Cu Cu Ta Cu Cu Ta S S S S Cu", "substrate_atoms": 72, "positions_from_the_learned_potential_A": [[1.21, 3.6, 7.05], [-1.22, 7.62, 7.05], [-2.8, 5.61, 7.97], [-0.0, 2.8, 8.05], [-0.81, 9.71, 9.0], [0.81, 1.49, 8.99], [-2.08, 7.12, 10.12], [2.08, 4.1, 10.12], [-5.61, 5.61, 11.11], [-2.8, 8.41, 11.11], [1.51, 2.09, 12.11], [-1.51, 9.13, 12.11], [-1.51, 6.33, 13.25], [1.51, 4.89, 13.25], [0.0, 2.8, 14.25], [-2.8, 5.61, 14.25], [-3.52, 6.9, 15.25], [3.52, 4.31, 15.25], [0.72, 4.31, 16.39], [-0.72, 6.9, 16.39], [2.8, 2.8, 17.39], [0.0, 0.0, 17.39], [4.31, 4.89, 18.39], [-4.31, 6.33, 18.39], [1.3, 3.52, 19.53], [-1.3, 7.7, 19.53], [-2.8, 5.61, 20.49], [0.0, 2.8, 20.52], [-0.74, 9.69, 21.54], [0.74, 1.52, 21.52], [-1.93, 7.09, 22.6], [2.06, 4.08, 22.62], [0.02, 0.2, 23.74], [-2.67, 8.43, 23.52], [1.76, 2.05, 24.56], [-1.39, 9.25, 24.48], [1.21, 9.21, 7.05], [-1.22, 2.01, 7.05], [2.81, 5.61, 7.97], [-0.0, 8.41, 8.05], [-0.81, 4.11, 9.0], [0.81, 7.1, 8.99], [3.53, 7.12, 10.12], [-3.53, 4.1, 10.12], [0.0, 5.61, 11.11], [2.81, 8.41, 11.11], [1.51, 7.7, 12.11], [-1.51, 3.52, 12.11], [4.1, 6.33, 13.25], [-4.1, 4.89, 13.25], [0.0, 8.41, 14.25], [2.8, 5.61, 14.25], [2.09, 6.9, 15.25], [-2.09, 4.31, 15.25], [0.72, 9.92, 16.39], [-0.72, 1.3, 16.39], [-2.8, 2.8, 17.39], [0.0, 5.61, 17.39], [-1.3, 4.89, 18.39], [1.3, 6.33, 18.39], [1.3, 9.13, 19.53], [-1.3, 2.09, 19.53], [2.81, 5.61, 20.5], [0.0, 8.41, 20.54], [-0.73, 4.09, 21.52], [0.75, 7.13, 21.54], [3.57, 7.14, 22.61], [-3.67, 4.13, 22.6], [-0.0, 5.42, 23.74], [2.69, 8.4, 23.52], [1.42, 7.57, 24.49], [-1.74, 3.57, 24.56], [-0.01, 2.79, 46.71], [-1.35, 4.15, 45.55], [1.35, 1.46, 45.54], [4.21, 4.21, 45.53], [1.41, 7.01, 45.52], [2.81, 8.33, 44.23], [0.09, 5.61, 44.22], [0.01, 2.81, 44.2], [2.81, 2.89, 44.23], [5.54, 5.62, 44.23], [0.01, 8.42, 44.39], [1.35, 4.14, 42.9], [-1.33, 1.46, 42.9], [1.33, 9.74, 43.02], [-1.32, 7.09, 43.02], [0.0, 2.8, 41.53], [0.01, 8.41, 41.61], [-1.32, 4.16, 40.18], [1.34, 1.45, 40.18], [-1.32, 9.77, 40.18], [1.34, 7.06, 40.18], [-2.79, 2.8, 38.89], [0.01, 5.62, 38.86], [0.01, 2.81, 38.87], [-2.79, 8.41, 38.89], [-5.6, 5.62, 38.86], [0.01, 8.42, 38.87], [1.37, 4.14, 37.56], [-1.34, 1.48, 37.56], [1.37, 9.75, 37.56], [-1.34, 7.08, 37.56], [0.01, 2.81, 36.17], [0.01, 8.42, 36.17], [-1.32, 4.16, 34.78], [1.34, 1.45, 34.78], [-1.32, 9.77, 34.78], [1.34, 7.06, 34.78], [-2.79, 2.8, 33.48], [0.01, 5.62, 33.46], [0.01, 2.81, 33.47], [-2.79, 8.41, 33.48], [-5.6, 5.62, 33.46], [0.01, 8.42, 33.47], [1.37, 4.14, 32.16], [-1.34, 1.48, 32.16], [1.37, 9.75, 32.16], [-1.34, 7.08, 32.16], [0.01, 2.81, 30.73], [0.01, 8.42, 30.81], [-1.31, 4.1, 29.32], [1.34, 1.51, 29.32], [-1.35, 9.75, 29.45], [1.37, 7.09, 29.45], [2.82, 8.34, 28.09], [0.08, 5.61, 28.17], [0.01, 2.81, 27.94], [2.82, 2.87, 28.09], [5.55, 5.61, 28.17], [0.01, 8.42, 28.15], [1.41, 4.26, 26.82], [4.23, 6.97, 26.81], [1.35, 9.82, 26.87], [-1.32, 7.02, 26.87], [0.01, 8.41, 25.6]], "relaxed_positions_A": [[1.21, 3.6, 7.05], [-1.22, 7.62, 7.05], [-2.8, 5.61, 7.97], [-0.0, 2.8, 8.05], [-0.81, 9.71, 9.0], [0.81, 1.49, 8.99], [-2.08, 7.12, 10.12], [2.08, 4.1, 10.12], [-5.61, 5.61, 11.11], [-2.8, 8.41, 11.11], [1.51, 2.09, 12.11], [-1.51, 9.13, 12.11], [-1.51, 6.33, 13.25], [1.51, 4.89, 13.25], [0.0, 2.8, 14.25], [-2.8, 5.61, 14.25], [-3.52, 6.9, 15.25], [3.52, 4.31, 15.25], [0.72, 4.31, 16.39], [-0.72, 6.9, 16.39], [2.8, 2.8, 17.39], [0.0, 0.0, 17.39], [4.31, 4.89, 18.39], [-4.31, 6.33, 18.39], [1.3, 3.52, 19.53], [-1.3, 7.7, 19.53], [-2.8, 5.61, 20.49], [0.0, 2.8, 20.53], [-0.75, 9.7, 21.53], [0.74, 1.52, 21.53], [-1.92, 7.1, 22.55], [2.03, 4.08, 22.58], [0.02, 0.19, 23.75], [-2.67, 8.43, 23.49], [1.78, 2.03, 24.54], [-1.4, 9.26, 24.46], [1.21, 9.21, 7.05], [-1.22, 2.01, 7.05], [2.81, 5.61, 7.97], [-0.0, 8.41, 8.05], [-0.81, 4.11, 9.0], [0.81, 7.1, 8.99], [3.53, 7.12, 10.12], [-3.53, 4.1, 10.12], [0.0, 5.61, 11.11], [2.81, 8.41, 11.11], [1.51, 7.7, 12.11], [-1.51, 3.52, 12.11], [4.1, 6.33, 13.25], [-4.1, 4.89, 13.25], [0.0, 8.41, 14.25], [2.8, 5.61, 14.25], [2.09, 6.9, 15.25], [-2.09, 4.31, 15.25], [0.72, 9.92, 16.39], [-0.72, 1.3, 16.39], [-2.8, 2.8, 17.39], [0.0, 5.61, 17.39], [-1.3, 4.89, 18.39], [1.3, 6.33, 18.39], [1.3, 9.13, 19.53], [-1.3, 2.09, 19.53], [2.81, 5.61, 20.5], [0.0, 8.41, 20.54], [-0.73, 4.09, 21.53], [0.75, 7.13, 21.53], [3.58, 7.15, 22.58], [-3.69, 4.12, 22.56], [-0.01, 5.42, 23.74], [2.68, 8.4, 23.49], [1.41, 7.57, 24.46], [-1.76, 3.57, 24.54], [-0.01, 2.79, 46.75], [-1.35, 4.15, 45.59], [1.35, 1.45, 45.59], [4.2, 4.21, 45.57], [1.41, 7.01, 45.57], [2.81, 8.33, 44.27], [0.09, 5.61, 44.26], [0.0, 2.81, 44.24], [2.81, 2.89, 44.28], [5.53, 5.61, 44.27], [0.0, 8.42, 44.43], [1.35, 4.14, 42.94], [-1.34, 1.46, 42.95], [1.33, 9.73, 43.06], [-1.32, 7.09, 43.06], [0.0, 2.8, 41.57], [0.01, 8.41, 41.65], [-1.33, 4.16, 40.22], [1.34, 1.45, 40.22], [-1.33, 9.77, 40.22], [1.34, 7.06, 40.22], [-2.79, 2.8, 38.93], [0.01, 5.62, 38.9], [0.01, 2.81, 38.91], [-2.79, 8.41, 38.93], [-5.6, 5.62, 38.9], [0.01, 8.42, 38.91], [1.36, 4.14, 37.6], [-1.34, 1.47, 37.6], [1.36, 9.75, 37.6], [-1.34, 7.08, 37.6], [0.01, 2.81, 36.21], [0.01, 8.41, 36.21], [-1.33, 4.16, 34.82], [1.34, 1.45, 34.82], [-1.33, 9.77, 34.82], [1.34, 7.06, 34.82], [-2.79, 2.8, 33.53], [0.01, 5.62, 33.5], [0.01, 2.81, 33.51], [-2.79, 8.41, 33.53], [-5.6, 5.62, 33.5], [0.01, 8.42, 33.51], [1.36, 4.14, 32.2], [-1.34, 1.47, 32.2], [1.36, 9.75, 32.2], [-1.34, 7.08, 32.2], [0.01, 2.81, 30.76], [0.01, 8.42, 30.84], [-1.32, 4.11, 29.36], [1.34, 1.5, 29.36], [-1.35, 9.75, 29.48], [1.37, 7.08, 29.48], [2.82, 8.35, 28.13], [0.08, 5.6, 28.18], [0.01, 2.81, 27.98], [2.81, 2.87, 28.13], [5.56, 5.62, 28.18], [0.01, 8.42, 28.18], [1.4, 4.25, 26.84], [4.23, 6.97, 26.84], [1.34, 9.8, 26.88], [-1.32, 7.03, 26.88], [0.01, 8.42, 25.6]], "largest_force_eV_per_A": 0.047}, "notes_on_the_results": {"warnings": ["In the slab of Cu₃TaS₄, the elements' potentials have shifted from the bulk's by amounts that differ by 0.32 eV, and their mean places its edges.", "Cu₃TaS₄'s bare levels, and so the dipole, are those of its partly filled plane, and may be far from a real surface's. So may the line-up, where the crystals hardly bond.", "Alone, the slab of Cu₃TaS₄ has rearranged, moving an atom of Cu by 3.9 Å. Its bare levels are that slab's, and the work is measured against it.", "The joined cell is the search's own, and wasn't started again from the lower bare film, so it may not be the lowest. A lower one would have a higher work, and could have another line-up and dipole.", "The comparison with measurements had each search's own bare slabs and joined cell, so it doesn't test a work that is found this way."], "why_null": "Values of valence_offset_eV, conduction_offset_eV, interface_dipole_eV and alignment that aren't known to be sound are left out."}, "run_times": ["structure search with the learned potential PET-MAD and D3 (136 atoms): 281 s on 16 vCPUs (AMD EPYC).", "r²SCAN+rVV10 potentials and edges of a bulk crystal in our DFT code, 2 runs (8 to 12 atoms): 6 to 9 s each on 16 vCPUs (AMD EPYC).", "HSE06 band edges of a bulk crystal in our DFT code, 2 runs (8 to 12 atoms): 15 to 25 s each on 16 vCPUs (AMD EPYC, Intel Xeon).", "r²SCAN+rVV10 relaxation of a slab in our DFT code, 3 runs (64 to 136 atoms): 42 to 316 s each on 16 vCPUs (AMD EPYC).", "r²SCAN+rVV10 single point of a slab in our DFT code, 3 runs (64 to 136 atoms): 51 to 397 s each on 16 vCPUs (AMD EPYC).", "r²SCAN+rVV10 relaxation of the film that starts from the table's slab in our DFT code (64 atoms): 193 s on 16 vCPUs (Intel Xeon).", "r²SCAN+rVV10 single point of the film that starts from the table's slab in our DFT code (64 atoms): 68 s on 16 vCPUs (Intel Xeon).", "HSE06 band edges of BaWO₄, at listed points and over the zone, in our DFT code (12 atoms): 16 s on 16 vCPUs (AMD EPYC).", "HSE06 band edges of Cu₃TaS₄, at listed points and over the zone, in our DFT code (8 atoms): 20 s on 16 vCPUs (AMD EPYC)."]}